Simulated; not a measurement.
{"material": "Pnnm In₄Se₃(100) on P-3m1 Ge₂Sb₂Te₅(0001)", "family": "junctions of semiconductors and insulators", "design": {"substrate": "Ge2Sb2Te5", "film": "In4Se3", "fit": 1}, "method": "One abrupt interface between two stoichiometric slabs in vacuum, at 0 K, with the film strained to the substrate. Indices are on the axes of each space group's standard setting. Each crystal was relaxed beforehand in r²SCAN+rVV10 in VASP. The learned potential PET-MAD ranked its faces and endings, and with D3 chose the arrangement, and but for magnetic metals and some other magnets set the film's thinning and inner displacements and each slab's far face, which DFT holds as they are. r²SCAN+rVV10 in our DFT code (PAW, 480 eV, dipole correction) relaxed up to 6 Å on each side of the interface, and the same atoms of each slab alone, for up to three pairs of endings. The values are those of the pair with the highest work of separation less the cost of its two cuts, which is the potential's less what the bare slabs gain in DFT. Band edges are those of the unstrained bulk crystals in HSE06, plus any spin–orbit shift from r²SCAN in VASP, lined up by the atoms' potentials in each slab's middle, and followed to the interface along any field there.", "check_against_measurements": {"summary": "The valence offsets were compared with published measurements on 103 pairs, whatever face was measured, and the conduction offsets on 40, many of them derived from measured gaps. They were 0.91 and 0.93 eV off (root mean square). Half of the valence offsets were within 0.38 eV, but 19 missed by over 1 eV, and the worst by 3.9 eV. Sorted afterwards, those with a face that is said to be made neutral by a partly filled plane, or with a warning of a field, did no better than predicting no change, and those with a gap of over 6 eV were about 1.2 eV off. The work and the dipole are unchecked. About a fifth of the library was added after this comparison: most of its magnets, ordered alloys and semimetals, every crystal of over 24 atoms, and those with Pr, Nd or a noble gas.", "properties": {"valence offset": {"bar": "missed, with a mean error in a change of 0.92 eV, against a bar of 0.35 and 1.76 for predicting no change", "least_change_taken_as_resolved": "0.95 eV"}, "conduction offset": {"bar": "missed, with a mean error in a change of 0.70 eV, against a bar of 0.35 and 1.42 for predicting no change", "least_change_taken_as_resolved": "0.95 eV"}}}, "warnings": ["Spin–orbit coupling may close or invert Ge₂Sb₂Te₅'s gap, which these edges don't allow for, so they may be out by a few tenths of an eV.", "Ge₂Sb₂Te₅ is a small ordered cell, which stands for a crystal whose mixed atoms are usually disordered. Its gap and band edges may differ from a random one's by a few tenths of an eV.", "Only those faces of In₄Se₃ that have small cells were tried, so it may have one of lower energy.", "Nothing tests how far the two crystals would react in time, or whether this interface could be grown. Other faces, endings or oxygen contents can give very different values."], "substrate": {"formula": "Ge2Sb2Te5", "space_group": "P-3m1", "lattice_lengths_A": [4.243, 4.243, 17.33], "face": "(0001)", "cells_in_the_ending": 1, "outer_planes_before_relaxing": "Te, Sb at 1.7 Å", "on_the_relaxed_bare_face": "each element's outermost atom lies at a depth of 0.0 Å for Te, 1.7 Å for Sb and 5.4 Å for Ge", "hse06_gap_eV": 0.33, "r2scan_rvv10_gap_without_spin_orbit_coupling_eV": 0.37, "spin_orbit_coupling_included": true, "bare_ionisation_energy_eV": 4.65, "bare_electron_affinity_eV": 4.32}, "film": {"formula": "In4Se3", "space_group": "Pnnm", "lattice_lengths_A": [12.372, 15.444, 4.085], "face": "(100)", "cells_in_the_ending": 1, "outer_planes_before_relaxing": "In, In at 1.0 Å, In₂Se₃ at 1.5 Å", "on_the_relaxed_bare_face": "each element's outermost atom lies at a depth of 0.0 Å for In and 1.8 Å for Se", "note": "The lattice lengths are the unstrained crystal's, and the bare levels the strained film's.", "hse06_gap_eV": 0.62, "r2scan_rvv10_gap_without_spin_orbit_coupling_eV": 0.45, "spin_orbit_coupling_included": true, "bare_ionisation_energy_eV": 4.81, "bare_electron_affinity_eV": 4.19}, "fit": "1 cell of In₄Se₃(100) on 4 of Ge₂Sb₂Te₅(0001), with [001] along [11-20], in 62.4 Å² and 128 atoms; the film is strained by +3.9% and −4.8% in the plane and +0.9% along its normal", "values": {"valence_offset_eV": 0.19, "conduction_offset_eV": 0.48, "work_of_separation_J_per_m2": 0.43, "shortest_distance_across_A": 2.91, "interface_dipole_eV": 0.35, "alignment": "staggered (type II), with the lower conduction edge in Ge₂Sb₂Te₅ and the higher valence edge in In₄Se₃"}, "standard_errors": {}, "definitions": {"valence_offset_eV": "The film's valence edge less the substrate's.", "conduction_offset_eV": "The film's conduction edge less the substrate's.", "work_of_separation_J_per_m2": "The energy to part the interface into two relaxed slabs, with the film still strained.", "shortest_distance_across_A": "The shortest distance between an atom of the substrate and one of the film.", "interface_dipole_eV": "How far joining raises the film's levels against the substrate's, from where a common vacuum level puts them."}, "search": ["the learned potential PET-MAD, with D3's dispersion, relaxed 48 placings of 3 pairs of endings, and has a work of separation of 0.49 J/m² for this one", "Ge₂Sb₂Te₅ ends, before relaxing and in one cell of its face, in Te, Sb at 1.7 Å", "In₄Se₃ ends, before relaxing and in one cell of its face, in In, In at 1.0 Å, In₂Se₃ at 1.5 Å"], "other_endings": ["in the same DFT with In₄Se₃ ending in In, In at 1.6 Å, In₂Se₃ at 2.2 Å, which ranks 0.04 J/m² behind: valence offset +0.16 eV, conduction offset +0.45 eV, dipole +0.11 eV and work of separation 0.42 J/m², with a bare ionisation energy of 4.60 eV for In₄Se₃ and In–Te nearest across (its joined cell's furthest atom, of In, moved 1.44 Å; less sure, for a rearranged joined cell and a rearranged bare slab)", "in the same DFT with In₄Se₃ ending in In₂Se₃, In at 0.7 Å, In at 1.7 Å, In at 2.3 Å, which ranks 0.18 J/m² behind: valence offset −0.08 eV, conduction offset +0.21 eV, dipole +0.82 eV and work of separation 0.25 J/m², with a bare ionisation energy of 5.56 eV for In₄Se₃ and In–Te nearest across (its joined cell's furthest atom, of In, moved 0.77 Å)"], "bonding": "shortest distance across 2.91 Å (In–Te, the film's atom first); contacts within 1.17 times their covalent radii and 0.7 Å of both atoms' shortest: In–Te 1.6 per nm² at 2.91 Å", "structure": {"cell_A": [[4.243, 0.0, 0.0], [0.0, 14.699, 0.0], [0.0, 0.0, 71.68]], "symbols": "Te Sb Te Ge Te Ge Te Sb Te Te Sb Te Ge Te Ge Te Sb Te Te Sb Te Ge Te Ge Te Sb Te Te Sb Te Ge Te Ge Te Sb Te Te Sb Te Ge Te Ge Te Sb Te Te Sb Te Ge Te Ge Te Sb Te Te Sb Te Ge Te Ge Te Sb Te Te Sb Te Ge Te Ge Te Sb Te In In Se In Se Se In In Se Se In Se In In In In Se In Se Se In In Se Se In Se In In In In Se In Se Se In In Se Se In Se In In In In Se In Se Se In In Se Se In Se In In", "substrate_atoms": 72, "positions_from_the_learned_potential_A": [[2.12, 1.23, 6.69], [0.01, 0.0, 8.39], [0.0, 2.45, 10.41], [2.12, 1.22, 12.07], [0.0, 0.0, 13.79], [4.24, 2.45, 15.5], [2.12, 1.22, 17.16], [0.0, 0.0, 19.19], [4.24, 2.45, 20.9], [2.12, 1.22, 24.01], [0.0, 0.0, 25.71], [4.24, 2.45, 27.74], [2.12, 1.22, 29.4], [0.0, 0.0, 31.12], [4.24, 2.45, 32.84], [2.12, 1.23, 34.51], [4.24, 14.54, 36.42], [0.0, 2.47, 38.22], [0.0, 4.9, 6.69], [2.13, 3.68, 8.39], [2.12, 6.13, 10.41], [0.0, 4.9, 12.07], [2.12, 3.67, 13.79], [2.12, 6.12, 15.5], [0.0, 4.9, 17.16], [2.12, 3.67, 19.19], [2.12, 6.12, 20.9], [0.0, 4.9, 24.01], [2.12, 3.67, 25.71], [2.12, 6.12, 27.74], [0.0, 4.9, 29.4], [2.12, 3.67, 31.12], [2.12, 6.12, 32.84], [4.24, 4.93, 34.53], [2.12, 3.73, 36.49], [2.12, 6.15, 38.22], [2.12, 8.58, 6.69], [0.01, 7.35, 8.39], [0.0, 9.8, 10.41], [2.12, 8.57, 12.07], [0.0, 7.35, 13.79], [4.24, 9.8, 15.5], [2.12, 8.57, 17.16], [0.0, 7.35, 19.19], [4.24, 9.8, 20.9], [2.12, 8.57, 24.01], [0.0, 7.35, 25.71], [4.24, 9.8, 27.74], [2.12, 8.57, 29.4], [0.0, 7.35, 31.12], [4.24, 9.8, 32.84], [2.12, 8.57, 34.53], [4.24, 7.37, 36.51], [4.24, 9.79, 38.36], [0.0, 12.25, 6.69], [2.13, 11.03, 8.39], [2.12, 13.48, 10.41], [0.0, 12.25, 12.07], [2.12, 11.02, 13.79], [2.12, 13.47, 15.5], [0.0, 12.25, 17.16], [2.12, 11.02, 19.19], [2.12, 13.47, 20.9], [0.0, 12.25, 24.01], [2.12, 11.02, 25.71], [2.12, 13.47, 27.74], [0.0, 12.25, 29.4], [2.12, 11.02, 31.12], [2.12, 13.47, 32.84], [4.24, 12.23, 34.56], [2.12, 10.96, 36.62], [2.12, 13.47, 38.2], [0.01, 9.9, 64.99], [0.0, 13.26, 63.6], [2.13, 10.89, 63.18], [0.03, 7.36, 63.25], [2.11, 1.65, 63.02], [2.16, 5.44, 62.95], [4.22, 3.36, 62.51], [2.13, 10.12, 60.68], [4.24, 13.38, 60.68], [0.01, 8.4, 60.61], [2.12, 0.3, 60.65], [0.01, 3.89, 59.95], [2.15, 6.17, 60.0], [2.13, 2.42, 58.91], [2.15, 11.58, 58.26], [2.15, 8.0, 57.27], [0.02, 10.33, 56.89], [2.14, 13.91, 56.79], [0.02, 5.59, 56.67], [0.02, 0.81, 56.62], [2.14, 3.87, 56.53], [0.02, 11.23, 54.4], [2.14, 8.15, 54.31], [2.14, 12.94, 54.26], [0.02, 6.56, 54.14], [2.14, 2.99, 54.04], [0.02, 0.65, 53.66], [0.03, 4.24, 52.67], [0.01, 9.79, 52.01], [0.01, 13.36, 51.02], [2.14, 11.03, 50.65], [0.02, 7.45, 50.55], [2.14, 1.08, 50.43], [2.14, 5.86, 50.38], [0.01, 2.79, 50.29], [2.14, 10.14, 48.16], [0.02, 13.21, 48.07], [0.02, 8.42, 48.02], [2.14, 0.1, 47.9], [0.02, 3.68, 47.8], [2.14, 6.01, 47.43], [2.13, 2.42, 46.43], [2.15, 11.58, 45.77], [2.15, 8.06, 44.74], [0.02, 10.26, 44.55], [2.13, 13.87, 44.25], [0.01, 5.63, 44.16], [0.01, 0.78, 44.13], [2.13, 3.93, 44.08], [0.02, 10.85, 41.76], [2.13, 8.33, 41.71], [2.14, 12.85, 41.78], [0.01, 6.74, 41.66], [2.12, 2.92, 41.63], [0.02, 0.19, 41.15], [0.0, 4.21, 40.51]], "relaxed_positions_A": [[2.12, 1.23, 6.69], [0.01, 0.0, 8.39], [0.0, 2.45, 10.41], [2.12, 1.22, 12.07], [0.0, 0.0, 13.79], [4.24, 2.45, 15.5], [2.12, 1.22, 17.16], [0.0, 0.0, 19.19], [4.24, 2.45, 20.9], [2.12, 1.22, 24.01], [0.0, 0.0, 25.71], [4.24, 2.45, 27.74], [2.12, 1.22, 29.4], [0.0, 0.0, 31.12], [4.24, 2.45, 32.84], [2.12, 1.21, 34.47], [4.24, 14.56, 36.39], [0.0, 2.47, 38.24], [0.0, 4.9, 6.69], [2.13, 3.68, 8.39], [2.12, 6.13, 10.41], [0.0, 4.9, 12.07], [2.12, 3.67, 13.79], [2.12, 6.12, 15.5], [0.0, 4.9, 17.16], [2.12, 3.67, 19.19], [2.12, 6.12, 20.9], [0.0, 4.9, 24.01], [2.12, 3.67, 25.71], [2.12, 6.12, 27.74], [0.0, 4.9, 29.4], [2.12, 3.67, 31.12], [2.12, 6.12, 32.84], [4.24, 4.91, 34.5], [2.12, 3.75, 36.51], [2.12, 6.14, 38.21], [2.12, 8.58, 6.69], [0.01, 7.35, 8.39], [0.0, 9.8, 10.41], [2.12, 8.57, 12.07], [0.0, 7.35, 13.79], [4.24, 9.8, 15.5], [2.12, 8.57, 17.16], [0.0, 7.35, 19.19], [4.24, 9.8, 20.9], [2.12, 8.57, 24.01], [0.0, 7.35, 25.71], [4.24, 9.8, 27.74], [2.12, 8.57, 29.4], [0.0, 7.35, 31.12], [4.24, 9.8, 32.84], [2.12, 8.58, 34.5], [4.24, 7.42, 36.52], [4.24, 9.79, 38.46], [0.0, 12.25, 6.69], [2.13, 11.03, 8.39], [2.12, 13.48, 10.41], [0.0, 12.25, 12.07], [2.12, 11.02, 13.79], [2.12, 13.47, 15.5], [0.0, 12.25, 17.16], [2.12, 11.02, 19.19], [2.12, 13.47, 20.9], [0.0, 12.25, 24.01], [2.12, 11.02, 25.71], [2.12, 13.47, 27.74], [0.0, 12.25, 29.4], [2.12, 11.02, 31.12], [2.12, 13.47, 32.84], [4.24, 12.22, 34.58], [2.12, 10.96, 36.69], [2.12, 13.47, 38.21], [0.01, 9.82, 64.99], [-0.01, 13.18, 63.6], [2.12, 10.8, 63.18], [0.02, 7.28, 63.26], [2.1, 1.57, 63.02], [2.15, 5.35, 62.95], [4.21, 3.28, 62.51], [2.12, 10.04, 60.68], [4.23, 13.3, 60.68], [0.0, 8.32, 60.61], [2.11, 0.22, 60.65], [0.0, 3.8, 59.95], [2.14, 6.09, 60.0], [2.12, 2.34, 58.91], [2.14, 11.5, 58.26], [2.14, 7.92, 57.27], [0.01, 10.25, 56.89], [2.13, 13.83, 56.79], [0.01, 5.51, 56.67], [0.01, 0.72, 56.62], [2.13, 3.79, 56.54], [0.01, 11.14, 54.4], [2.13, 8.07, 54.31], [2.13, 12.86, 54.26], [0.01, 6.48, 54.14], [2.13, 2.91, 54.04], [0.01, 0.56, 53.66], [0.02, 4.16, 52.67], [0.0, 9.7, 52.01], [0.0, 13.28, 51.02], [2.13, 10.95, 50.65], [0.01, 7.37, 50.55], [2.13, 0.99, 50.43], [2.13, 5.78, 50.38], [0.0, 2.71, 50.29], [2.13, 10.06, 48.16], [0.01, 13.13, 48.07], [0.01, 8.34, 48.02], [2.13, 0.02, 47.9], [0.01, 3.59, 47.8], [2.13, 5.93, 47.43], [2.12, 2.34, 46.43], [2.14, 11.5, 45.77], [2.14, 8.1, 44.79], [0.01, 10.3, 44.43], [2.13, 13.85, 44.31], [0.01, 5.64, 44.19], [0.01, 0.77, 44.1], [2.13, 3.93, 44.14], [0.01, 10.92, 41.69], [2.13, 8.3, 41.63], [2.13, 12.89, 41.81], [0.01, 6.74, 41.7], [2.13, 2.89, 41.68], [0.01, 0.24, 41.18], [0.01, 4.19, 40.59]], "largest_force_eV_per_A": 0.036}, "run_times": ["structure search with the learned potential PET-MAD and D3 (128 atoms): 309 s on 16 vCPUs (AMD EPYC).", "r²SCAN+rVV10 potentials and edges of a bulk crystal in our DFT code, 2 runs (9 to 28 atoms): 9 to 11 s each on 16 vCPUs (AMD EPYC).", "HSE06 band edges of a bulk crystal in our DFT code (9 atoms): 17 s on 16 vCPUs (AMD EPYC).", "HSE06 band edges of a bulk crystal in our DFT code (28 atoms): 13 s on 60 vCPUs (AMD EPYC).", "r²SCAN+rVV10 relaxation of a slab in our DFT code, 7 runs (56 to 128 atoms): 40 to 1,021 s each on 16 vCPUs (AMD EPYC, Intel Xeon).", "r²SCAN+rVV10 single point of a slab in our DFT code, 7 runs (56 to 128 atoms): 43 to 521 s each on 16 vCPUs (AMD EPYC, Intel Xeon)."]}